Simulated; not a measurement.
{"material": "C222₁ BaNb₂O₆(021) on Fd-3m Si(100)", "family": "junctions of semiconductors and insulators", "design": {"substrate": "Si", "film": "BaNb2O6", "fit": 1}, "method": "One abrupt interface between two stoichiometric slabs in vacuum, at 0 K, with the film strained to the substrate. Indices are on the axes of each space group's standard setting. Each crystal was relaxed beforehand in r²SCAN+rVV10 in VASP. The learned potential PET-MAD ranked its faces and endings, and with D3 chose the arrangement, and but for magnetic metals and some other magnets set the film's thinning and inner displacements and each slab's far face, which DFT holds as they are. r²SCAN+rVV10 in our DFT code (PAW, 480 eV, dipole correction) relaxed up to 6 Å on each side of the interface, and the same atoms of each slab alone, for up to three pairs of endings. The values are those of the pair with the highest work of separation less the cost of its two cuts, which is the potential's less what the bare slabs gain in DFT. Band edges are those of the unstrained bulk crystals in HSE06, plus any spin–orbit shift from r²SCAN in VASP, lined up by the atoms' potentials in each slab's middle, and followed to the interface along any field there.", "check_against_measurements": {"summary": "The valence offsets were compared with published measurements on 103 pairs, whatever face was measured, and the conduction offsets on 40, many of them derived from measured gaps. They were 0.91 and 0.93 eV off (root mean square). Half of the valence offsets were within 0.38 eV, but 19 missed by over 1 eV, and the worst by 3.9 eV. Sorted afterwards, those with a face that is said to be made neutral by a partly filled plane, or with a warning of a field, did no better than predicting no change, and those with a gap of over 6 eV were about 1.2 eV off. The work and the dipole are unchecked. About a fifth of the library was added after this comparison: most of its magnets, ordered alloys and semimetals, every crystal of over 24 atoms, and those with Pr, Nd or a noble gas.", "properties": {"valence offset": {"bar": "missed, with a mean error in a change of 0.92 eV, against a bar of 0.35 and 1.76 for predicting no change", "least_change_taken_as_resolved": "0.95 eV"}, "conduction offset": {"bar": "missed, with a mean error in a change of 0.70 eV, against a bar of 0.35 and 1.42 for predicting no change", "least_change_taken_as_resolved": "0.95 eV"}}}, "known_limit": "Our DFT code often warns that a k-mesh, which is shifted off Γ, lacks the crystal's symmetry. For 107 bulk crystals with that warning, the HSE06 gaps were within 0.1 eV of VASP's. Its effect on the slabs is untested.", "warnings": ["Only those faces of BaNb₂O₆ that have small cells were tried, so it may have one of lower energy.", "Nothing tests how far the two crystals would react in time, or whether this interface could be grown. Other faces, endings or oxygen contents can give very different values."], "caution": "Some of these results are doubtful; see the notes after them.", "substrate": {"formula": "Si", "space_group": "Fd-3m", "lattice_lengths_A": [5.431, 5.431, 5.431], "face": "(100)", "cells_in_the_ending": 1, "outer_planes_before_relaxing": "Si, Si at 1.4 Å, Si at 2.7 Å", "hse06_gap_eV": 1.12, "r2scan_rvv10_gap_without_spin_orbit_coupling_eV": 0.72, "spin_orbit_coupling_included": false, "bare_ionisation_energy_eV": 5.32, "bare_electron_affinity_eV": 4.21}, "film": {"formula": "BaNb2O6", "space_group": "C222_1", "lattice_lengths_A": [7.748, 12.237, 10.291], "face": "(021)", "cells_in_the_ending": 1, "outer_planes_before_relaxing": "BaO₃, Ba at 0.6 Å, Nb₂O₅ at 1.5 Å, Nb₂ at 1.9 Å (the cut goes through a plane of Ba₂O₆, and leaves it partly filled, with BaO₃)", "on_the_relaxed_bare_face": "each element's outermost atom lies at a depth of 0.0 Å for O, 0.4 Å for Ba and 1.6 Å for Nb", "note": "The lattice lengths are the unstrained crystal's, and the bare levels the strained film's.", "hse06_gap_eV": 4.34, "r2scan_rvv10_gap_without_spin_orbit_coupling_eV": 3.36, "spin_orbit_coupling_included": true, "bare_ionisation_energy_eV": 7.11, "bare_electron_affinity_eV": 2.77}, "fit": "1 cell of BaNb₂O₆(021) on 6 of Si(100), with [100] along [011], in 88.5 Å² and 258 atoms; the film is strained by −0.9% and −3.8% in the plane and +2.3% along its normal", "values": {"valence_offset_eV": -3.43, "conduction_offset_eV": -0.21, "work_of_separation_J_per_m2": 1.63, "shortest_distance_across_A": 1.65, "interface_dipole_eV": -1.65, "alignment": "staggered (type II), with the lower conduction edge in BaNb₂O₆ and the higher valence edge in Si"}, "standard_errors": {}, "definitions": {"valence_offset_eV": "The film's valence edge less the substrate's.", "conduction_offset_eV": "The film's conduction edge less the substrate's.", "work_of_separation_J_per_m2": "The energy to part the interface into two relaxed slabs, with the film still strained.", "shortest_distance_across_A": "The shortest distance between an atom of the substrate and one of the film.", "interface_dipole_eV": "How far joining raises the film's levels against the substrate's, from where a common vacuum level puts them."}, "search": ["the learned potential PET-MAD, with D3's dispersion, relaxed 32 placings, and has a work of separation of 1.74 J/m² for this one", "Si ends, before relaxing and in one cell of its face, in Si, Si at 1.4 Å, Si at 2.7 Å", "BaNb₂O₆ ends, before relaxing and in one cell of its face, in BaO₃, Ba at 0.6 Å, Nb₂O₅ at 1.5 Å, Nb₂ at 1.9 Å (the cut goes through a plane of Ba₂O₆, and leaves it partly filled, with BaO₃)", "the far face of Si, away from the interface, is capped with hydrogen, which the count of atoms includes", "BaNb₂O₆ is chiral, and the search may have laid it in either hand"], "other_endings": [], "bonding": "shortest distance across 1.65 Å (O–Si, the film's atom first); contacts within 1.17 times their covalent radii and 0.7 Å of both atoms' shortest: O–Si 3.4 per nm² at 1.65–1.68 Å, Nb–Si 3.4 per nm² at 2.97–3.21 Å, Ba–Si 5.7 per nm² at 3.37–3.59 Å", "structure": {"cell_A": [[-7.681, 0.0, 0.0], [-3.84, -11.521, 0.0], [0.0, 0.0, 60.48]], "symbols": "Si Si Si Si Si Si Si Si Si Si Si Si Si Si Si Si Si H H Si Si Si Si Si Si Si Si Si Si Si Si Si Si Si Si Si H H Si Si Si Si Si Si Si Si Si Si Si Si Si Si Si Si Si H H Si Si Si Si Si Si Si Si Si Si Si Si Si Si Si Si Si H H Si Si Si Si Si Si Si Si Si Si Si Si Si Si Si Si Si H H Si Si Si Si Si Si Si Si Si Si Si Si Si Si Si Si Si H H O Ba O O Ba O Nb O O Nb O O Nb Nb O O O O O O O O Nb Nb O O Nb O O Nb O Ba O O Ba O O Ba O O Ba O Nb O O Nb O O Nb Nb O O O O O O O O Nb Nb O O Nb O O Nb O Ba O O Ba O O Ba O O Ba O Nb O O Nb O O Nb Nb O O O O O O O O Nb Nb O O Nb O O Nb O Ba O O Ba O O Ba O O Ba O Nb O O Nb O O Nb Nb O O O O O O O O Nb Nb O O Nb O O Nb O Ba O O Ba O", "substrate_atoms": 114, "positions_from_the_learned_potential_A": [[-5.76, -5.46, 8.63], [-7.68, -5.79, 9.92], [-7.68, -7.7, 11.27], [-5.76, -7.68, 12.63], [-5.76, -5.76, 13.98], [-7.68, -5.76, 15.34], [-7.68, -7.68, 16.7], [-5.76, -7.68, 18.06], [-5.76, -5.76, 19.42], [-7.68, -5.76, 20.77], [-7.68, -7.68, 22.13], [-5.76, -7.68, 23.49], [-5.76, -5.76, 24.85], [-7.67, -5.77, 26.27], [-7.66, -7.68, 27.7], [-5.64, -7.75, 29.04], [-5.0, -5.64, 30.02], [-5.77, -3.99, 8.4], [-5.76, -6.02, 7.25], [-5.76, -1.62, 8.63], [-7.68, -1.94, 9.92], [-7.68, -3.86, 11.27], [-5.76, -3.84, 12.63], [-5.76, -1.92, 13.98], [-7.68, -1.92, 15.34], [-7.68, -3.84, 16.7], [-5.76, -3.84, 18.06], [-5.76, -1.92, 19.42], [-7.68, -1.92, 20.77], [-7.68, -3.84, 22.13], [-5.76, -3.84, 23.49], [-5.76, -1.92, 24.85], [-7.69, -1.98, 26.19], [-7.67, -3.83, 27.63], [-5.62, -3.73, 28.82], [-5.07, -2.05, 30.39], [-5.77, -0.15, 8.4], [-5.76, -2.18, 7.25], [-1.92, -5.46, 8.63], [-3.84, -5.79, 9.92], [-3.84, -7.7, 11.27], [-9.6, -7.68, 12.63], [-1.92, -5.76, 13.98], [-3.84, -5.76, 15.34], [-3.84, -7.68, 16.7], [-9.6, -7.68, 18.06], [-9.6, -5.76, 19.42], [-3.84, -5.76, 20.77], [-3.84, -7.68, 22.13], [-9.6, -7.68, 23.49], [-1.92, -5.76, 24.85], [-3.84, -5.77, 26.13], [-3.85, -7.68, 27.5], [-9.69, -7.69, 28.96], [-2.62, -5.63, 30.04], [-1.93, -3.99, 8.4], [-9.6, -6.02, 7.25], [-1.92, -1.62, 8.63], [-3.84, -1.94, 9.92], [-3.84, -3.86, 11.27], [-1.92, -3.84, 12.63], [-1.92, -1.92, 13.98], [-3.84, -1.92, 15.34], [-3.84, -3.84, 16.7], [-1.92, -3.84, 18.06], [-1.92, -1.92, 19.42], [-3.84, -1.92, 20.77], [-3.84, -3.84, 22.13], [-1.92, -3.84, 23.49], [-1.92, -1.92, 24.85], [-3.84, -1.81, 26.17], [-3.83, -3.79, 27.35], [-2.03, -3.72, 28.81], [-2.54, -2.03, 30.39], [-1.93, -0.15, 8.4], [-1.92, -2.18, 7.25], [-5.76, -9.3, 8.63], [-7.68, -9.63, 9.92], [-3.84, -0.02, 11.27], [-5.76, -11.52, 12.63], [-5.76, -9.6, 13.98], [-7.68, -9.6, 15.34], [-3.84, -0.0, 16.7], [-1.92, -0.0, 18.06], [-5.76, -9.6, 19.42], [-7.68, -9.6, 20.77], [-3.84, -0.0, 22.13], [-1.92, -0.0, 23.49], [-5.76, -9.6, 24.85], [-7.68, -9.56, 26.24], [-7.68, -11.45, 27.63], [-1.95, -0.07, 29.07], [-5.16, -9.67, 30.42], [-5.77, -7.83, 8.4], [-5.76, -9.86, 7.25], [-9.6, -9.3, 8.63], [-3.84, -9.63, 9.92], [-7.68, -0.02, 11.27], [-9.6, -11.52, 12.63], [-9.6, -9.6, 13.98], [-3.84, -9.6, 15.34], [0.0, 0.0, 16.7], [-5.76, -0.0, 18.06], [-9.6, -9.6, 19.42], [-3.84, -9.6, 20.77], [-7.68, -0.0, 22.13], [-5.76, -0.0, 23.49], [-9.6, -9.6, 24.85], [-3.84, -9.68, 26.23], [-0.05, -0.14, 27.61], [-5.78, -0.17, 28.96], [-10.41, -9.72, 30.02], [-9.61, -7.83, 8.4], [-9.6, -9.86, 7.25], [-9.23, -8.98, 53.23], [-7.64, -1.23, 52.81], [-5.82, -3.02, 52.89], [-1.64, -3.27, 53.02], [-7.66, -7.01, 52.24], [-3.91, -9.97, 52.04], [-5.58, -3.63, 51.23], [-2.03, -0.25, 51.34], [-3.73, -4.05, 51.28], [-1.8, -3.74, 51.31], [-7.64, -3.24, 50.95], [-5.54, -0.09, 51.55], [-5.61, -9.77, 51.05], [-9.68, -9.68, 51.66], [-9.8, -7.98, 50.72], [-5.29, -7.9, 50.73], [-7.39, -9.47, 51.46], [-6.12, -5.4, 50.68], [-9.07, -5.51, 50.76], [-7.63, -0.87, 49.84], [-5.35, -2.51, 49.69], [-2.18, -2.68, 49.6], [-2.04, -0.8, 49.49], [-5.82, -0.5, 49.59], [-5.5, -10.22, 49.26], [-7.57, -7.24, 49.27], [-9.69, -6.73, 49.27], [-3.76, -6.15, 49.22], [-9.7, -10.16, 49.41], [-5.78, -6.72, 49.24], [-3.79, -0.39, 49.08], [-7.57, -3.29, 48.14], [-9.78, -7.89, 47.7], [-5.42, -7.88, 47.69], [-7.64, -9.56, 47.61], [-1.39, -0.81, 47.65], [-6.12, -0.72, 47.63], [-3.77, -3.72, 47.62], [-9.23, -5.42, 47.73], [-5.95, -5.4, 47.7], [-3.75, -9.79, 47.11], [-3.74, -1.25, 46.26], [-9.64, -6.56, 46.14], [-5.94, -2.98, 46.06], [-7.6, -7.11, 46.13], [-5.82, -6.62, 46.1], [-3.74, -6.06, 46.13], [-1.57, -3.01, 46.04], [-5.52, -1.02, 45.82], [-1.7, -1.02, 45.75], [-5.99, -10.64, 45.48], [-9.19, -10.63, 45.47], [-7.59, -0.75, 45.4], [-10.01, -8.07, 44.99], [-5.16, -8.07, 44.98], [-3.75, -3.87, 44.57], [-9.19, -5.52, 44.51], [-6.0, -5.5, 44.5], [-5.54, -3.6, 44.22], [-1.68, -3.61, 44.16], [-5.41, -1.62, 43.93], [-3.74, -10.09, 43.84], [-5.82, -9.52, 43.86], [-7.6, -9.04, 43.84], [-2.1, -1.64, 43.92], [-9.64, -9.59, 43.83], [-7.58, -3.37, 43.71], [-3.75, -6.35, 42.86], [-5.93, -10.82, 42.36], [-9.24, -10.83, 42.33], [-7.59, -0.96, 42.32], [-5.24, -3.82, 42.29], [-2.28, -3.82, 42.3], [-7.59, -6.68, 42.27], [-5.4, -8.33, 42.26], [-9.77, -8.33, 42.23], [-3.75, -1.28, 41.73], [-7.58, -4.26, 40.88], [-5.8, -9.57, 40.75], [-2.1, -5.99, 40.67], [-3.76, -10.12, 40.75], [-9.66, -9.63, 40.72], [-7.58, -9.07, 40.75], [-5.41, -6.02, 40.66], [-1.68, -4.03, 40.44], [-5.54, -4.03, 40.37], [-5.99, -2.13, 40.09], [-1.51, -2.12, 40.08], [-3.75, -3.76, 40.02], [-6.17, -11.08, 39.6], [-9.0, -11.08, 39.6], [-7.59, -6.88, 39.19], [-5.35, -8.53, 39.12], [-9.84, -8.51, 39.11], [-9.38, -6.61, 38.84], [-5.52, -6.61, 38.78], [-1.57, -4.62, 38.55], [-3.74, -1.58, 38.46], [-5.82, -1.01, 38.48], [-7.6, -0.53, 38.45], [-5.94, -4.65, 38.54], [-1.96, -1.08, 38.45], [-3.74, -6.38, 38.33], [-7.59, -9.36, 37.48], [-5.93, -2.29, 36.94], [-1.55, -2.28, 36.9], [-3.72, -3.97, 36.98], [-9.07, -6.75, 36.9], [-6.11, -6.8, 36.89], [-3.73, -9.63, 37.0], [-9.24, -11.31, 36.87], [-5.94, -11.29, 36.87], [-7.58, -4.29, 36.45], [-3.73, -6.98, 35.46], [-5.46, -1.07, 35.39], [-5.81, -8.93, 35.28], [-3.72, -1.64, 35.39], [-1.71, -0.97, 35.36], [-7.59, -0.54, 35.34], [-9.31, -8.93, 35.3], [-5.56, -6.94, 35.02], [-9.42, -6.99, 35.0], [-2.03, -4.97, 34.61], [-5.48, -4.96, 34.63], [-7.58, -6.64, 34.61], [-6.13, -2.39, 34.03], [-1.41, -2.39, 33.99], [-3.75, -9.83, 33.48], [-9.17, -11.34, 33.93], [-6.0, -11.33, 33.85], [-5.6, -9.5, 33.42], [-9.38, -9.53, 33.35], [-5.4, -7.54, 33.19], [-7.61, -4.16, 32.66], [-1.88, -3.96, 33.04], [-3.77, -3.57, 32.93], [-9.75, -7.6, 33.18], [-5.64, -3.94, 33.03], [-7.53, -9.23, 32.95], [-7.54, -0.82, 32.39], [-2.1, -5.3, 31.57], [-5.46, -5.28, 31.57], [-7.6, -6.88, 31.79], [-9.71, -9.88, 31.49]], "relaxed_positions_A": [[-5.76, -5.46, 8.63], [-7.68, -5.79, 9.92], [-7.68, -7.7, 11.27], [-5.76, -7.68, 12.63], [-5.76, -5.76, 13.98], [-7.68, -5.76, 15.34], [-7.68, -7.68, 16.7], [-5.76, -7.68, 18.06], [-5.76, -5.76, 19.42], [-7.68, -5.76, 20.77], [-7.68, -7.68, 22.13], [-5.76, -7.68, 23.49], [-5.76, -5.76, 24.85], [-7.67, -5.77, 26.27], [-7.66, -7.68, 27.7], [-5.64, -7.72, 29.03], [-4.99, -5.61, 30.01], [-5.77, -3.99, 8.4], [-5.76, -6.02, 7.25], [-5.76, -1.62, 8.63], [-7.68, -1.94, 9.92], [-7.68, -3.86, 11.27], [-5.76, -3.84, 12.63], [-5.76, -1.92, 13.98], [-7.68, -1.92, 15.34], [-7.68, -3.84, 16.7], [-5.76, -3.84, 18.06], [-5.76, -1.92, 19.42], [-7.68, -1.92, 20.77], [-7.68, -3.84, 22.13], [-5.76, -3.84, 23.49], [-5.76, -1.92, 24.85], [-7.69, -1.97, 26.18], [-7.67, -3.82, 27.62], [-5.63, -3.72, 28.81], [-5.05, -2.05, 30.4], [-5.77, -0.15, 8.4], [-5.76, -2.18, 7.25], [-1.92, -5.46, 8.63], [-3.84, -5.79, 9.92], [-3.84, -7.7, 11.27], [-9.6, -7.68, 12.63], [-1.92, -5.76, 13.98], [-3.84, -5.76, 15.34], [-3.84, -7.68, 16.7], [-9.6, -7.68, 18.06], [-9.6, -5.76, 19.42], [-3.84, -5.76, 20.77], [-3.84, -7.68, 22.13], [-9.6, -7.68, 23.49], [-1.92, -5.76, 24.85], [-3.84, -5.76, 26.14], [-3.85, -7.67, 27.49], [-9.69, -7.67, 28.96], [-2.64, -5.61, 30.01], [-1.93, -3.99, 8.4], [-9.6, -6.02, 7.25], [-1.92, -1.62, 8.63], [-3.84, -1.94, 9.92], [-3.84, -3.86, 11.27], [-1.92, -3.84, 12.63], [-1.92, -1.92, 13.98], [-3.84, -1.92, 15.34], [-3.84, -3.84, 16.7], [-1.92, -3.84, 18.06], [-1.92, -1.92, 19.42], [-3.84, -1.92, 20.77], [-3.84, -3.84, 22.13], [-1.92, -3.84, 23.49], [-1.92, -1.92, 24.85], [-3.83, -1.81, 26.17], [-3.83, -3.78, 27.35], [-2.02, -3.71, 28.8], [-2.55, -2.04, 30.41], [-1.93, -0.15, 8.4], [-1.92, -2.18, 7.25], [-5.76, -9.3, 8.63], [-7.68, -9.63, 9.92], [-3.84, -0.02, 11.27], [-5.76, -11.52, 12.63], [-5.76, -9.6, 13.98], [-7.68, -9.6, 15.34], [-3.84, 0.0, 16.7], [-1.92, 0.0, 18.06], [-5.76, -9.6, 19.42], [-7.68, -9.6, 20.77], [-3.84, 0.0, 22.13], [-1.92, 0.0, 23.49], [-5.76, -9.6, 24.85], [-7.68, -9.57, 26.25], [-7.67, -11.46, 27.65], [-1.94, -0.07, 29.1], [-5.15, -9.65, 30.4], [-5.77, -7.83, 8.4], [-5.76, -9.86, 7.25], [-9.6, -9.3, 8.63], [-3.84, -9.63, 9.92], [-7.68, -0.02, 11.27], [-9.6, -11.52, 12.63], [-9.6, -9.6, 13.98], [-3.84, -9.6, 15.34], [0.0, 0.0, 16.7], [-5.76, 0.0, 18.06], [-9.6, -9.6, 19.42], [-3.84, -9.6, 20.77], [-7.68, 0.0, 22.13], [-5.76, 0.0, 23.49], [-9.6, -9.6, 24.85], [-3.84, -9.68, 26.25], [-0.05, -0.15, 27.62], [-5.78, -0.16, 28.97], [-10.4, -9.69, 30.03], [-9.61, -7.83, 8.4], [-9.6, -9.86, 7.25], [-9.24, -8.89, 53.17], [-7.64, -1.14, 52.75], [-5.82, -2.93, 52.84], [-1.65, -3.18, 52.96], [-7.66, -6.92, 52.18], [-3.92, -9.88, 51.98], [-5.59, -3.54, 51.17], [-2.04, -0.15, 51.28], [-3.74, -3.96, 51.22], [-1.81, -3.65, 51.26], [-7.64, -3.15, 50.89], [-5.55, 0.0, 51.49], [-5.62, -9.68, 50.99], [-9.68, -9.59, 51.61], [-9.8, -7.88, 50.66], [-5.29, -7.81, 50.67], [-7.39, -9.37, 51.4], [-6.13, -5.3, 50.63], [-9.08, -5.41, 50.71], [-7.64, -0.78, 49.78], [-5.36, -2.41, 49.63], [-2.19, -2.59, 49.55], [-2.04, -0.7, 49.44], [-5.83, -0.4, 49.53], [-5.51, -10.12, 49.2], [-7.58, -7.14, 49.21], [-9.7, -6.64, 49.21], [-3.76, -6.06, 49.16], [-9.71, -10.07, 49.36], [-5.79, -6.62, 49.18], [-3.8, -0.3, 49.03], [-7.58, -3.2, 48.08], [-9.79, -7.8, 47.64], [-5.43, -7.79, 47.63], [-7.65, -9.47, 47.55], [-1.4, -0.72, 47.59], [-6.12, -0.63, 47.57], [-3.77, -3.63, 47.56], [-9.24, -5.33, 47.67], [-5.95, -5.31, 47.64], [-3.75, -9.7, 47.05], [-3.75, -1.16, 46.2], [-9.65, -6.46, 46.08], [-5.94, -2.89, 46.0], [-7.6, -7.02, 46.07], [-5.83, -6.52, 46.05], [-3.75, -5.97, 46.08], [-1.57, -2.91, 45.98], [-5.53, -0.93, 45.76], [-1.71, -0.92, 45.69], [-6.0, -10.55, 45.42], [-9.2, -10.53, 45.41], [-7.6, -0.66, 45.34], [-10.02, -7.98, 44.93], [-5.17, -7.98, 44.92], [-3.76, -3.78, 44.51], [-9.2, -5.42, 44.45], [-6.0, -5.41, 44.44], [-5.55, -3.51, 44.16], [-1.68, -3.51, 44.1], [-5.41, -1.52, 43.87], [-3.75, -10.0, 43.78], [-5.83, -9.43, 43.81], [-7.61, -8.95, 43.78], [-2.11, -1.55, 43.86], [-9.65, -9.5, 43.78], [-7.58, -3.27, 43.65], [-3.75, -6.26, 42.81], [-5.94, -10.73, 42.3], [-9.25, -10.73, 42.27], [-7.6, -0.87, 42.26], [-5.24, -3.72, 42.24], [-2.28, -3.72, 42.24], [-7.59, -6.58, 42.21], [-5.41, -8.23, 42.2], [-9.78, -8.24, 42.18], [-3.75, -1.19, 41.67], [-7.59, -4.17, 40.82], [-5.81, -9.47, 40.7], [-2.1, -5.9, 40.62], [-3.76, -10.03, 40.69], [-9.67, -9.53, 40.66], [-7.59, -8.97, 40.69], [-5.42, -5.92, 40.6], [-1.69, -3.93, 40.38], [-5.55, -3.93, 40.31], [-6.0, -2.04, 40.04], [-1.52, -2.02, 40.02], [-3.76, -3.67, 39.96], [-6.18, -10.99, 39.54], [-9.01, -10.99, 39.54], [-7.6, -6.79, 39.13], [-5.36, -8.43, 39.06], [-9.84, -8.42, 39.06], [-9.39, -6.52, 38.78], [-5.53, -6.52, 38.72], [-1.57, -4.53, 38.49], [-3.75, -1.49, 38.4], [-5.83, -0.92, 38.42], [-7.61, -0.43, 38.4], [-5.95, -4.56, 38.48], [-1.97, -0.99, 38.39], [-3.74, -6.28, 38.27], [-7.59, -9.27, 37.42], [-5.93, -2.22, 36.92], [-1.55, -2.2, 36.88], [-3.72, -3.9, 36.88], [-9.09, -6.64, 36.85], [-6.12, -6.71, 36.86], [-3.74, -9.56, 36.83], [-9.25, -11.24, 36.83], [-5.94, -11.21, 36.82], [-7.58, -4.21, 36.34], [-3.75, -6.97, 35.43], [-5.48, -1.02, 35.34], [-5.87, -8.84, 35.22], [-3.72, -1.56, 35.36], [-1.72, -0.91, 35.3], [-7.59, -0.46, 35.31], [-9.28, -8.84, 35.26], [-5.6, -6.89, 34.96], [-9.47, -6.89, 34.92], [-2.08, -4.91, 34.55], [-5.46, -4.92, 34.6], [-7.6, -6.57, 34.57], [-6.16, -2.35, 34.05], [-1.39, -2.31, 33.97], [-3.73, -9.75, 33.54], [-9.16, -11.29, 33.91], [-5.99, -11.25, 33.8], [-5.55, -9.44, 33.33], [-9.32, -9.46, 33.34], [-5.39, -7.47, 33.13], [-7.62, -4.12, 32.65], [-1.81, -3.88, 32.94], [-3.77, -3.44, 32.95], [-9.75, -7.52, 33.13], [-5.54, -3.86, 32.99], [-7.52, -9.15, 32.9], [-7.51, -0.77, 32.33], [-2.14, -5.25, 31.56], [-5.44, -5.22, 31.58], [-7.6, -6.78, 31.73], [-9.74, -9.87, 31.53]], "largest_force_eV_per_A": 0.042}, "notes_on_the_results": {"warnings": ["In the slab of BaNb₂O₆, the elements' potentials have shifted from the bulk's by amounts that differ by 0.27 eV, and their mean places its edges.", "BaNb₂O₆'s bare levels, and so the dipole, are those of its partly filled plane, and may be far from a real surface's. So may the line-up, where the crystals hardly bond."]}, "run_times": ["structure search with the learned potential PET-MAD and D3 (258 atoms): 635 s on 16 vCPUs (AMD EPYC).", "r²SCAN+rVV10 potentials and edges of a bulk crystal in our DFT code, 2 runs (2 to 36 atoms): 5 to 14 s each on 16 vCPUs (AMD EPYC, Intel Xeon).", "HSE06 band edges of a bulk crystal in our DFT code (2 atoms): 6 s on 16 vCPUs (Intel Xeon).", "HSE06 band edges of a bulk crystal in our DFT code (36 atoms): 18 s on 60 vCPUs (AMD EPYC).", "r²SCAN+rVV10 relaxation of a slab in our DFT code, 3 runs (114 to 258 atoms): 211 to 1,403 s each on 16 vCPUs (AMD EPYC, Intel Xeon).", "r²SCAN+rVV10 single point of a slab in our DFT code, 3 runs (114 to 258 atoms): 37 to 360 s each on 16 vCPUs (AMD EPYC)."]}